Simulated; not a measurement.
{"series": "Adsorption of EtOH on monoclinic ZrO₂(-111), beyond DFT", "what_changes": "how the surface is ended", "about": "These values are gathered from the members' own records, and the series may have further members that aren't given here. A pair of members is compared in the methods that have both. The methods disagree on it if two put it in opposite orders, each by more than any stated margin, and it's otherwise too close to tell if one is within that margin. Signs are counted likewise. A percentage is null where the mean size is within the margin. Agreement between methods doesn't show that they're right.", "quantities": [{"quantity": "adsorption energy, in eV", "methods_and_checks": ["Plane-wave PAW DFT, with one adsorbate in a periodic slab's cell. A learned potential proposed the poses, r²SCAN+rVV10 relaxed the best, and the other functionals took its lowest structure, which they relaxed again on metals and left as it was elsewhere, so another form may be lower in them. Each value is for the lowest structure found in which the adsorbate stays whole, counted from the clean slab and the free adsorbate, and is negative for binding. A member that reacted in every start, or in effect in its lowest structure, is missing. Reactions weren't searched for and no barrier was calculated, so a member with no remark on a lower product may be only metastable too. Members can also differ in their cell, as each one's coverage shows, and unlike surfaces in their slab's thickness and in how fully they're ended. The methods beyond DFT are single points on r²SCAN+rVV10's structures. The RPA takes the whole slab and PBEsol's orbitals, and rSE adds renormalised single excitations. A CCSD(T)-corrected value is RPA+rSE's on the slab, or failing that r²SCAN+rVV10's, plus CCSD(T)'s difference from it on a capped cluster."], "members": [{"member": "bare monoclinic ZrO₂(-111)", "note": "0.8 per nm²; O bonded to the surface's Zr at 2.25 Å, hydrogen-bonded; in RPA+rSE its class is unchecked against measurements", "RPA+rSE": -1.48, "RPA": -1.29, "r²SCAN+rVV10": -1.5, "rev-vdW-DF2": -1.34, "RPBE-D3": -1.19, "HSE06-D3": -1.5, "ωB97M-V": -1.51}, {"member": "hydroxylated monoclinic ZrO₂(-111), with 4.5 bridging OH per nm²", "note": "0.8 per nm²; O bonded to the surface's Zr at 2.23 Å, hydrogen-bonded, with 1 Zr–O bond of the slab opened; in r²SCAN+rVV10 its class is unchecked against measurements; in RPA+rSE its class is unchecked against measurements", "RPA+rSE": -1.23, "RPA": -1.18, "r²SCAN+rVV10": -1.38, "rev-vdW-DF2": -1.24, "RPBE-D3": -1.15, "HSE06-D3": -1.44, "ωB97M-V": -1.35}], "agreement": {"margin": 0.05, "all methods": {"on_each_member's_sign": {"agree": 2, "disagree": 0}, "on_each_pair's_order": {"agree": 0, "disagree": 0, "too_close_to_tell": 1}}, "RPA against RPA+rSE": {"on_each_member's_sign": {"agree": 2, "disagree": 0}, "on_each_pair's_order": {"agree": 1, "disagree": 0}, "mean_difference": 0.12, "mean_absolute_difference_as_percent_of_the_mean_size": 8.9, "mean_absolute_difference_in_changes_between_members_as_percent_of_their_mean_size": 56.0}, "r²SCAN+rVV10 against RPA+rSE": {"on_each_member's_sign": {"agree": 2, "disagree": 0}, "on_each_pair's_order": {"agree": 1, "disagree": 0}, "mean_difference": -0.085, "mean_absolute_difference_as_percent_of_the_mean_size": 6.3, "mean_absolute_difference_in_changes_between_members_as_percent_of_their_mean_size": 52.0}, "rev-vdW-DF2 against RPA+rSE": {"on_each_member's_sign": {"agree": 2, "disagree": 0}, "on_each_pair's_order": {"agree": 1, "disagree": 0}, "mean_difference": 0.065, "mean_absolute_difference_as_percent_of_the_mean_size": 5.5, "mean_absolute_difference_in_changes_between_members_as_percent_of_their_mean_size": 60.0}, "RPBE-D3 against RPA+rSE": {"on_each_member's_sign": {"agree": 2, "disagree": 0}, "on_each_pair's_order": {"agree": 0, "disagree": 0, "too_close_to_tell": 1}, "mean_difference": 0.185, "mean_absolute_difference_as_percent_of_the_mean_size": 13.7, "mean_absolute_difference_in_changes_between_members_as_percent_of_their_mean_size": 84.0}, "HSE06-D3 against RPA+rSE": {"on_each_member's_sign": {"agree": 2, "disagree": 0}, "on_each_pair's_order": {"agree": 1, "disagree": 0}, "mean_difference": -0.115, "mean_absolute_difference_as_percent_of_the_mean_size": 8.5, "mean_absolute_difference_in_changes_between_members_as_percent_of_their_mean_size": 76.0}, "ωB97M-V against RPA+rSE": {"on_each_member's_sign": {"agree": 2, "disagree": 0}, "on_each_pair's_order": {"agree": 1, "disagree": 0}, "mean_difference": -0.075, "mean_absolute_difference_as_percent_of_the_mean_size": 5.5, "mean_absolute_difference_in_changes_between_members_as_percent_of_their_mean_size": 36.0}}}]}